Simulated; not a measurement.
{"property": "local vibrational modes of a defect", "host": "zinc-blende GaAs", "formula": "GaAs", "defect": "B on a site of Ga paired with O on a site of As", "symbol": "B_Ga–O_As", "charge": "-1", "space_group_of_the_host": "F-43m", "series": ["Local modes of B on a site of Ga paired with another defect, in zinc-blende GaAs", "Local modes of B_Ga–O_As in zinc-blende GaAs, by charge", "Local modes of B_Ga–O_As(-1) across hosts"], "method": "Every value is calculated by DFT, and not measured, in the plane-wave PAW program VASP 6.6.1, and is in the meta-GGA r²SCAN unless it's under another method's name. The cell has 64 sites, on the lattice of r²SCAN in our DFT code, with a shifted 2×2×2 k-mesh, a cutoff of 500 eV and the PAW files As_GW, B_GW, Ga_d_GW and O_GW_new. Its charge has a uniform background, and its forces no correction for that. Each run began with a rough one in PBEsol, from neutral atoms, whose mismatch in charge can set off a BRMIX warning there. The form and spin that it starts from were the lowest at this charge in HSE06, in a search of many sites, shapes and spins in our DFT code, on an earlier build, in which this charge is stable for some Fermi levels. That leaves out states whose carrier spreads into the host's bands. Such a search misses a lower form in about 4% of cases. r²SCAN relaxed that start, and moved each light atom (B#2 and O#1) by ±0.02 Å along three axes. The other force constants began as the perfect supercell's in r²SCAN, with guessed springs for new bonds. Those that a local mode needs were then calculated, by further moves along it, until at least 95% of it lay along calculated moves. That analysis is by our own code. To compare methods, r²SCAN, the screened hybrid HSE06 and the GGAs PBEsol and RPBE were each set to relax the defect in a cell of 64 sites with one k-point, and to move it there along the highest of those modes, up to three (only the highest of a degenerate set), allowing for a small change in their shape. All keep that one lattice. Each method's own would change its values. There is no dispersion term, spin–orbit coupling, temperature or zero-point expansion of the lattice.", "lab_check": "For modes of heavier atoms, r²SCAN passed a check against 45 measured lines in semiconductors, with none in an oxide. It found no mode for one. Its harmonic values of the rest were 2.0% off on average and 9% at worst, and its changes between defects in one host were 8% off, with the right sign in 269 of the 270 that were over 3%. HSE06 was about 2% off, and PBEsol and RPBE 3 to 4% too low. Over both H and heavier atoms, 45 isotope shifts were 4.6% off. Most of the measured lines were read in abstracts, reviews and tables, and no mode in a gap of the host's bands was among them.", "known_error": "No larger cell was tried in this host. In silicon, a cell of this size with this k-mesh mostly gave wavenumbers up to 3% lower than one of 216 sites, and another structure for H beside Pt or Ag. Harder PAW files at 950 eV changed 115 defects' modes by 0.5% on average and 7% at most. Moving every atom changed three defects' by at most 0.2%. A mode near a band's edge can count as local in one cell and not in another, and one can be missed if it's weakly localised, above all in a gap, or if it lies mostly on a displaced neighbour. Under 1,000 cm⁻¹ HSE06's values, which come from its forces, are now and then rough. ", "definitions": "A local mode here lies outside the perfect crystal's phonon bands (over 1% above their top, or in a gap and 2.5% clear of them), and has at least 30% of its kinetic energy on the light atoms and their neighbours. The defect's other atoms may have modes of their own, which are given apart, and only where they were calculated and lie over 2% above the bands. The point group is that of the atoms within about 3 Å of the defect, to 0.05 Å. Modes that it makes degenerate are given as one, at their mean, since the cell's shape and its k-points can split them, and can lower the point group too. Wavenumbers are harmonic unless they're called anharmonic, and are for each element's commonest isotope. Whether a mode shows in infrared absorption or Raman scattering isn't calculated. A light atom's force constants and own wavenumbers are with every other atom held, along its three principal axes, and aren't lines of a spectrum. Its quartiles are those of the wavenumbers among which its kinetic energy along that axis is shared once all atoms move. Inside the host's bands these are rough, since they rest mostly on the perfect crystal's force constants, and are no sharp lines. A small v is a vacancy.", "structure_in_r²SCAN": {"shape": "One O lies between the sites, with 1 B at 1.30 Å and 1 Ga at 1.98 Å. One B lies 0.98 Å from a 4-fold site of Ga, with 1 O at 1.30 Å and 2 As at 2.13 Å. A 4-fold site of As is empty, 1.37 Å from the O and 2.37 Å from the B. Those two atoms are 1.30 Å apart. Of the host's other atoms, these have drawn together: Ga–Ga from 4.01 to 2.81 Å.", "point_group": "Cs", "atoms_Å": {"O#1": "0.000 0.000 0.000", "B#2": "0.654 0.797 -0.798", "Ga#3": "0.319 -1.382 1.380", "As#4": "1.463 0.002 -2.601", "As#5": "1.462 2.600 -0.003", "Ga#6": "-2.861 -1.079 -0.906", "Ga#7": "-2.861 0.904 1.078"}, "largest_force_left_eV/Å": 0.004}, "electrons_in_r²SCAN": {"net_spin_μB": 0, "least_gap_within_one_spin_at_the_k_point_eV": 1.09, "energies_of_other_net_spins_above_it_unrelaxed_with_64_sites_and_one_k_point_eV": {"2 μB": 1.57}}, "top_of_the_host's_phonon_bands_in_r²SCAN": "285 cm⁻¹, from the force constants of a perfect cell of 216 sites. Those lack the long-range field of the longest longitudinal optical waves, which may lie higher, or in a gap. Without that field a gap among the optical bands can also close, and a mode in it then isn't listed.", "local_modes": [{"r²SCAN_wavenumber_cm⁻¹": 1321, "degeneracy": 1, "lies": "363% above the host's phonon bands", "motion": "It mainly stretches O#1–B#2.", "shares_of_its_kinetic_energy": {"B#2": 0.6, "O#1": 0.4}, "moves_for_a_longest_of_1": {"O#1": "-0.32 -0.42 0.42", "B#2": "0.51 0.61 -0.61"}, "changes_of_bonds_with_those_moves": {"O#1–B#2": 1.67, "B#2–As#5": -0.48, "B#2–As#4": -0.48, "O#1–Ga#3": -0.53}, "direction_of_B#2's_move": "5° from a ⟨111⟩ direction", "isotopes_in_r²SCAN": [{"change": "¹⁰B in place of ¹¹B at B#2", "wavenumber_cm⁻¹": 1360, "shift_cm⁻¹": 39.1}, {"change": "¹⁸O in place of ¹⁶O at O#1", "wavenumber_cm⁻¹": 1291, "shift_cm⁻¹": -29.4}], "by_method_with_64_sites_and_one_k_point_cm⁻¹": {"r²SCAN": 1307, "HSE06": 1321, "PBEsol": 1258, "RPBE": 1210}, "methods'_range_as_%_of_their_mean": 8.7}, {"r²SCAN_wavenumber_cm⁻¹": 548, "degeneracy": 1, "lies": "92% above the host's phonon bands", "shares_of_its_kinetic_energy": {"B#2": 0.91, "O#1": 0.04, "As#4": 0.02, "As#5": 0.02}, "moves_for_a_longest_of_1": {"O#1": "0.00 0.12 0.11", "B#2": "0.00 -0.71 -0.71", "As#4": "-0.01 0.04 0.05", "As#5": "0.01 0.05 0.04"}, "changes_of_bonds_with_those_moves": {"B#2–As#5": 0.92, "B#2–As#4": -0.92}, "direction_of_B#2's_move": "0° from a ⟨110⟩ direction", "isotopes_in_r²SCAN": [{"change": "¹⁰B in place of ¹¹B at B#2", "wavenumber_cm⁻¹": 572, "shift_cm⁻¹": 24.3}, {"change": "¹⁸O in place of ¹⁶O at O#1", "wavenumber_cm⁻¹": 547, "shift_cm⁻¹": -1.0}], "by_method_with_64_sites_and_one_k_point_cm⁻¹": {"r²SCAN": 553, "HSE06": 574, "PBEsol": 546, "RPBE": 550}, "methods'_range_as_%_of_their_mean": 4.9}, {"r²SCAN_wavenumber_cm⁻¹": 453, "degeneracy": 1, "lies": "59% above the host's phonon bands", "shares_of_its_kinetic_energy": {"B#2": 0.48, "O#1": 0.45, "Ga#3": 0.03}, "moves_for_a_longest_of_1": {"O#1": "-0.29 0.53 -0.53", "B#2": "1.00 0.00 0.01", "Ga#3": "0.02 -0.07 0.07", "As#4": "-0.06 0.00 0.04", "As#5": "-0.06 -0.04 0.00"}, "changes_of_bonds_with_those_moves": {"B#2–As#5": -0.44, "B#2–As#4": -0.43, "O#1–Ga#3": 0.88}, "direction_of_B#2's_move": "0° from a ⟨100⟩ direction", "isotopes_in_r²SCAN": [{"change": "¹⁰B in place of ¹¹B at B#2", "wavenumber_cm⁻¹": 464, "shift_cm⁻¹": 10.9}, {"change": "¹⁸O in place of ¹⁶O at O#1", "wavenumber_cm⁻¹": 442, "shift_cm⁻¹": -11.3}], "by_method_with_64_sites_and_one_k_point_cm⁻¹": {"r²SCAN": 454, "HSE06": 462, "PBEsol": 436, "RPBE": 430}, "methods'_range_as_%_of_their_mean": 7.2}, {"r²SCAN_wavenumber_cm⁻¹": 377, "degeneracy": 1, "lies": "32% above the host's phonon bands", "shares_of_its_kinetic_energy": {"B#2": 0.55, "O#1": 0.29, "As#4": 0.04, "As#5": 0.04, "Ga#3": 0.04}, "moves_for_a_longest_of_1": {"O#1": "0.42 0.30 -0.30", "B#2": "-0.43 0.64 -0.64", "Ga#3": "-0.01 -0.08 0.08", "As#4": "-0.02 -0.02 0.10", "As#5": "-0.02 -0.10 0.02"}, "changes_of_bonds_with_those_moves": {"B#2–As#5": -0.23, "B#2–As#4": -0.23, "O#1–Ga#3": 0.47}, "direction_of_B#2's_move": "10° from a ⟨111⟩ direction", "isotopes_in_r²SCAN": [{"change": "¹⁰B in place of ¹¹B at B#2", "wavenumber_cm⁻¹": 387, "shift_cm⁻¹": 9.8}, {"change": "¹⁸O in place of ¹⁶O at O#1", "wavenumber_cm⁻¹": 371, "shift_cm⁻¹": -6.5}]}], "light_atoms_in_r²SCAN": [{"atom": "B#2", "neighbours_Å": {"O#1": 1.304, "As#5": 2.13, "As#4": 2.13}, "principal_axes": [{"axis": "-0.52 -0.61 0.61", "force_constant_eV/Å²": 44.7, "own_wavenumber_cm⁻¹": 1050, "quartiles_cm⁻¹": [380, 1320, 1320]}, {"axis": "0.00 0.71 0.71", "force_constant_eV/Å²": 11.1, "own_wavenumber_cm⁻¹": 525, "quartiles_cm⁻¹": [550, 550, 550]}, {"axis": "-0.86 0.37 -0.37", "force_constant_eV/Å²": 5.71, "own_wavenumber_cm⁻¹": 376, "quartiles_cm⁻¹": [280, 380, 450]}]}, {"atom": "O#1", "neighbours_Å": {"B#2": 1.304, "Ga#3": 1.979}, "angle_between_them_°": 141, "principal_axes": [{"axis": "-0.44 -0.63 0.63", "force_constant_eV/Å²": 45.6, "own_wavenumber_cm⁻¹": 880, "quartiles_cm⁻¹": [380, 450, 1320]}, {"axis": "-0.90 0.31 -0.31", "force_constant_eV/Å²": 5.45, "own_wavenumber_cm⁻¹": 305, "quartiles_cm⁻¹": [200, 280, 380]}, {"axis": "0.00 0.71 0.71", "force_constant_eV/Å²": 3.52, "own_wavenumber_cm⁻¹": 245, "quartiles_cm⁻¹": [190, 230, 280]}]}], "bonds_by_method_with_64_sites_and_one_k_point_Å": {"O#1–B#2": {"r²SCAN": 1.308, "HSE06": 1.306, "PBEsol": 1.321, "RPBE": 1.332}}, "host_crystal": {"primitive_cell_Å": ["2.8340 -2.8341 0.0000", "-2.8340 0.0000 -2.8340", "2.8340 2.8341 0.0000"], "supercell_matrices": {"64 sites": [[2, 4, 2], [2, 0, 2], [2, 0, -2]]}}, "run_times": ["r²SCAN relaxation, force constants and local modes, in VASP, in the small cell, on a 2×2×2 k-mesh (64 atoms): 9,424 s on 32 vCPUs (AMD EPYC).", "r²SCAN relaxation and displacements, in VASP, in the small cell (64 atoms): 1,534 s on 16 vCPUs (Intel Xeon).", "HSE06 relaxation and displacements, in VASP, in the small cell (64 atoms): 2,660 s on 32 vCPUs (Intel Xeon).", "PBEsol relaxation and displacements, in VASP, in the small cell (64 atoms): 894 s on 16 vCPUs (Intel Xeon).", "RPBE relaxation and displacements, in VASP, in the small cell (64 atoms): 506 s on 16 vCPUs (AMD EPYC).", "r²SCAN single point at another spin, in VASP, in the small cell (64 atoms): 113 s on 32 vCPUs (AMD EPYC)."]}